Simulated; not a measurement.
{"material": "I4/mmm NbGa₃(112) on Fm-3m NdN(100)", "family": "metals on semiconductors and insulators", "design": {"substrate": "NdN", "film": "NbGa3", "fit": 1}, "method": "One abrupt interface between two stoichiometric slabs in vacuum, at 0 K, with the film strained to the substrate. Indices are on the axes of each space group's standard setting. Each crystal was relaxed beforehand in r²SCAN+rVV10 in VASP. The learned potential PET-MAD ranked its faces and endings, and with D3 chose the arrangement, and but for magnetic metals and some other magnets set the film's thinning and inner displacements and each slab's far face, which DFT holds as they are. r²SCAN+rVV10 in our DFT code (PAW, 480 eV, dipole correction) relaxed up to 6 Å on each side of the interface, and the same atoms of each slab alone, for up to three pairs of endings. The values are those of the pair with the highest work of separation less the cost of its two cuts, which is the potential's less what the bare slabs gain in DFT. Band edges are those of the unstrained bulk crystals in HSE06, plus any spin–orbit shift from r²SCAN in VASP, lined up by the atoms' potentials in each slab's middle, and followed to the interface along any field there.", "check_against_measurements": {"summary": "The barriers were compared with published measurements on 249 pairs, whatever face was measured and with a pair's two barriers related by its measured gap, and were 0.45 eV off for electrons and 0.53 for holes (root mean square), with the largest misses on wide gaps. Their differences between two substrates under one metal beat predicting none, though for electrons only narrowly without the gaps of over 5 eV, but those between two metals on one substrate didn't: they were 0.44 eV off against 0.38, though 70% of those measured at 0.2 eV or more had the right sign. The works were compared with those of 62 pairs, mostly from liquid drops on ceramics or glass and then raised by 28% (the median by which the solid metals' calculated surface energies exceed their liquids' measured surface tensions), and were 0.76 J/m² too high on average, most of all on nitrides, SiC and diamond, and their differences were worse than predicting none (1.04 against 0.54 J/m²). The dipole is unchecked. Where two metals' barriers were calculated to differ by 0.65 eV or more, the measured difference was typically a third of that, so a ranking of metals is the calculation's, and may not hold in real contacts. The 25 electron barriers that were calculated at 0.6 eV or less, with 1.5 eV or more for holes, were 0.5 eV too low on average. About a fifth of the library was added after this comparison: most of its magnets, ordered alloys and semimetals, every crystal of over 24 atoms, and those with Pr, Nd or a noble gas. Eleven electron barriers with those metals, seven of them Cr's, were then 0.77 eV off, or 0.43 without Cr on BN, which was 2.2 eV too low. Three more were stopped unfinished.", "properties": {"electron barrier": {"bar": "missed, with an error in a change of substrate of 0.63 eV, against a bar of 0.40 and 1.31 for predicting no change", "least_change_taken_as_resolved": "0.65 eV"}, "hole barrier": {"bar": "missed, with an error in a change of substrate of 0.80 eV, against a bar of 0.40 and 1.71 for predicting no change", "least_change_taken_as_resolved": "0.8 eV"}}, "failed": {"a barrier's change between two metals on one substrate": "an error of 0.44 eV, against a bar of 0.40 and 0.38 for predicting no change", "work of separation": "an error in a change of 1.04 J/m², against a bar of 0.45 and 0.54 for predicting no change"}}, "known_limit": "Against measurements of liquid metals on crystals with a gap, this method's works of separation did worse than predicting no change. They are those of ideal, clean faces, and can be many times the measured ones, above all on diamond, SiC and nitrides.", "warnings": ["The 4f electrons of Nd are held in the core, as for a trivalent atom, by pslibrary's PAW files with an added f projector that was set by agreement with VASP.", "In real NdN, 4f levels can lie inside this gap, which may then be narrower, and neither code has them.", "Nothing tests how far the two crystals would react in time, or whether this interface could be grown. Other faces, endings or oxygen contents can give very different values."], "caution": "Some of these results are doubtful; see the notes after them.", "substrate": {"formula": "NdN", "space_group": "Fm-3m", "lattice_lengths_A": [5.144, 5.144, 5.144], "face": "(100)", "cells_in_the_ending": 1, "outer_planes_before_relaxing": "NdN, NdN at 2.6 Å", "on_the_relaxed_bare_face": "each element's outermost atom lies at a depth of 0.0 Å for Nd and 0.1 Å for N", "hse06_gap_eV": 0.5, "r2scan_rvv10_gap_without_spin_orbit_coupling_eV": 0.09, "spin_orbit_coupling_included": true, "bare_ionisation_energy_eV": 3.6, "bare_electron_affinity_eV": 3.11}, "film": {"formula": "NbGa3", "space_group": "I4/mmm", "lattice_lengths_A": [3.779, 3.779, 8.69], "face": "(112)", "cells_in_the_ending": 1, "outer_planes_before_relaxing": "NbGa₃, NbGa₃ at 2.3 Å", "on_the_relaxed_bare_face": "each element's outermost atom lies at a depth of 0.0 Å for Ga and 0.5 Å for Nb", "note": "The lattice lengths are the unstrained crystal's, and the bare levels the strained film's.", "bare_work_function_eV": 4.4}, "fit": "1 cell of NbGa₃(112) on 2 of NdN(100), with [1-10] along [001], in 26.5 Å² and 60 atoms; the film is strained by +0.9% and −3.7% in the plane and +0.7% along its normal", "values": {"electron_barrier_eV": -0.47, "hole_barrier_eV": 0.96, "work_of_separation_J_per_m2": 1.61, "shortest_distance_across_A": 2.0, "interface_dipole_eV": 1.76}, "standard_errors": {"electron_barrier_eV": 0.47, "hole_barrier_eV": 0.47, "interface_dipole_eV": 0.47}, "definitions": {"electron_barrier_eV": "The substrate's conduction edge less the Fermi level.", "hole_barrier_eV": "The Fermi level less the substrate's valence edge.", "work_of_separation_J_per_m2": "The energy to part the interface into two relaxed slabs, with the film still strained.", "shortest_distance_across_A": "The shortest distance between an atom of the substrate and one of the film.", "interface_dipole_eV": "How far joining raises the film's levels against the substrate's, from where a common vacuum level puts them.", "standard_errors": "Rough allowances for tied endings, a field in a slab, charge in r²SCAN's bands or a semimetal's gap on the k-mesh. They aren't statistical, and leave out the method's own error."}, "search": ["the learned potential PET-MAD, with D3's dispersion, relaxed 32 placings, and has a work of separation of 1.87 J/m² for this one", "NdN ends, before relaxing and in one cell of its face, in NdN, NdN at 2.6 Å", "NbGa₃ ends, before relaxing and in one cell of its face, in NbGa₃, NbGa₃ at 2.3 Å", "the potential has no spin, and was given La in place of Nd"], "other_endings": [], "bonding": "shortest distance across 2.00 Å (Nb–N, the film's atom first); contacts within 1.17 times their covalent radii and 0.7 Å of both atoms' shortest: Nb–N 3.8 per nm² at 2.00 Å, Ga–Nd 11.3 per nm² at 2.93–3.15 Å", "structure": {"cell_A": [[3.638, 3.638, 0.0], [-3.638, 3.638, 0.0], [0.0, 0.0, 50.4]], "symbols": "Nd N Nd N Nd N Nd N Nd N Nd N Nd N Nd N Nd N Nd N Nd N Nd N Nd N Nd N Nd N Nd N Nd N Nd N Nb Ga Ga Ga Nb Ga Ga Ga Nb Ga Ga Ga Nb Ga Ga Ga Nb Ga Ga Ga Nb Ga Ga Ga", "substrate_atoms": 36, "positions_from_the_learned_potential_A": [[-3.64, 3.64, 7.36], [-1.82, 5.45, 7.48], [-1.82, 5.46, 9.95], [-0.0, 0.0, 9.85], [0.0, 0.0, 12.62], [-1.82, 5.46, 12.62], [1.82, 1.82, 15.19], [-3.64, 3.64, 15.19], [0.0, 0.0, 17.76], [-1.82, 5.46, 17.76], [1.82, 1.82, 20.33], [0.0, 0.0, 20.33], [0.0, 0.0, 22.9], [1.82, 1.82, 22.9], [1.82, 1.82, 25.56], [0.0, 0.0, 25.64], [-3.63, 3.63, 28.22], [-1.77, 5.41, 27.95], [0.0, 3.64, 7.36], [1.82, 5.45, 7.48], [-1.82, 1.82, 9.95], [-0.0, 3.64, 9.85], [-0.0, 3.64, 12.62], [-1.82, 1.82, 12.62], [1.82, 5.46, 15.19], [0.0, 3.64, 15.19], [0.0, 3.64, 17.76], [-1.82, 1.82, 17.76], [1.82, 5.46, 20.33], [-0.0, 3.64, 20.33], [-0.0, 3.64, 22.9], [1.82, 5.46, 22.9], [1.82, 5.46, 25.46], [0.01, 3.63, 25.65], [-0.01, 3.66, 28.23], [-1.8, 1.8, 28.78], [-1.28, 4.92, 42.41], [0.57, 6.7, 43.04], [-0.36, 2.22, 42.63], [1.43, 4.01, 42.62], [-2.15, 2.15, 40.25], [-0.22, 3.86, 40.3], [2.44, 3.04, 40.3], [0.6, 1.2, 40.3], [0.66, 2.97, 37.98], [-1.15, 1.15, 37.98], [-2.06, 3.88, 37.98], [-0.24, 5.7, 37.98], [3.47, 3.8, 35.67], [1.67, 1.97, 35.73], [0.75, 4.71, 35.7], [-1.08, 2.89, 35.7], [-1.0, 4.64, 33.46], [0.8, 6.48, 33.29], [-0.1, 1.9, 33.41], [1.74, 3.74, 33.41], [1.83, 5.44, 30.77], [0.14, 3.49, 31.23], [-0.86, 6.29, 31.11], [-2.65, 4.49, 31.12]], "relaxed_positions_A": [[-3.64, 3.64, 7.36], [-1.82, 5.45, 7.48], [-1.82, 5.46, 9.95], [-0.0, 0.0, 9.85], [0.0, 0.0, 12.62], [-1.82, 5.46, 12.62], [1.82, 1.82, 15.19], [-3.64, 3.64, 15.19], [0.0, 0.0, 17.76], [-1.82, 5.46, 17.76], [1.82, 1.82, 20.33], [0.0, 0.0, 20.33], [0.0, 0.0, 22.9], [1.82, 1.82, 22.9], [1.83, 1.81, 25.5], [0.02, -0.02, 25.53], [-3.63, 3.63, 28.07], [-1.81, 5.45, 27.86], [0.0, 3.64, 7.36], [1.82, 5.45, 7.48], [-1.82, 1.82, 9.95], [-0.0, 3.64, 9.85], [0.0, 3.64, 12.62], [-1.82, 1.82, 12.62], [1.82, 5.46, 15.19], [0.0, 3.64, 15.19], [0.0, 3.64, 17.76], [-1.82, 1.82, 17.76], [1.82, 5.46, 20.33], [0.0, 3.64, 20.33], [0.0, 3.64, 22.9], [1.82, 5.46, 22.9], [1.83, 5.45, 25.39], [0.01, 3.63, 25.53], [0.02, 3.62, 28.06], [-1.78, 1.78, 28.54], [-1.29, 4.93, 42.3], [0.57, 6.7, 42.92], [-0.36, 2.23, 42.51], [1.42, 4.01, 42.5], [-2.15, 2.15, 40.14], [-0.22, 3.86, 40.18], [2.44, 3.04, 40.18], [0.59, 1.2, 40.19], [0.66, 2.98, 37.86], [-1.16, 1.16, 37.86], [-2.07, 3.89, 37.86], [-0.25, 5.7, 37.86], [3.46, 3.81, 35.54], [1.65, 1.99, 35.58], [0.74, 4.73, 35.57], [-1.09, 2.9, 35.57], [-1.06, 4.69, 33.3], [0.81, 6.47, 33.15], [-0.12, 1.93, 33.26], [1.71, 3.75, 33.26], [1.81, 5.47, 30.53], [-0.05, 3.69, 30.99], [-0.91, 6.36, 30.94], [-2.73, 4.54, 30.94]], "largest_force_eV_per_A": 0.053}, "notes_on_the_results": {"warnings": ["The Fermi level has reached r²SCAN's own conduction band, whose carriers hold it back, so the barriers are less sure. The edges are read just behind the relaxed atoms.", "A negative barrier's size isn't reliable, since the edges were corrected after the charge had settled, and the k-mesh misses the band's extremum. It means that there is little or no barrier, and that the other is about the gap."]}, "run_times": ["structure search with the learned potential PET-MAD and D3 (60 atoms): 170 s on 16 vCPUs (AMD EPYC).", "r²SCAN+rVV10 potentials and edges of a bulk crystal in our DFT code (2 atoms): 6 s on 16 vCPUs (Intel Xeon).", "HSE06 band edges of a bulk crystal in our DFT code (2 atoms): 11 s on 16 vCPUs (Intel Xeon).", "r²SCAN+rVV10 relaxation of a slab in our DFT code, 3 runs (24 to 60 atoms): 54 to 214 s each on 16 vCPUs (AMD EPYC, Intel Xeon).", "r²SCAN+rVV10 single point of a slab in our DFT code, 3 runs (24 to 60 atoms): 46 to 134 s each on 16 vCPUs (Intel Xeon)."]}